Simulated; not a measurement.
{"series": "Single impacts of Kr at 25 eV on amorphous SiO₂, along the normal, aimed at point 1 of an evenly scattered sequence", "what_changes": "the surface's ending or coverage, and with it the atoms at the aim", "about": "These values are gathered from the members' own records, and the series may have further members that aren't given here. A pair of members is compared in the methods that have both. The methods disagree on it if two put it in opposite orders, each by more than any stated margin, and it's otherwise too close to tell if one is within that margin. Signs are counted likewise. A percentage is null where the mean size is within the margin. Agreement between methods doesn't show that they're right.", "quantities": [{"quantity": "the share of its energy that the projectile takes away, in %", "methods_and_checks": ["Each value is from one trajectory of a neutral atom into a slab at rest, by Born–Oppenheimer dynamics in VASP in the functional that is named. It hasn't been checked against measurements. The periodic cells are small, which can change what leaves and the damage. Such cells were tested against much larger ones with Ar, on a learned potential. Where either cell lost an atom off its top, both lost as many in about 70%. The counts of broken bonds differed by 28% of their mean. Bonds are judged by distance."], "members": [{"member": "a rearranged form of amorphous SiO₂ with F", "note": "In r²SCAN: The Kr is reflected, and keeps 1.78 eV (7.1% of its energy). Nothing else leaves within 491 fs. Once relaxed, atoms of the slab that have moved by over 1 Å: 1 Si and 1 F (the deepest began 2.3 Å beneath the host's top). The furthest move is 5.33 Å. Bonds between its remaining atoms that are broken: 1 Si–F. New ones: 1 Si–F and 1 Si–O (1.69 to 1.79 Å). Its own record lists a doubt.", "r²SCAN": 7.1}, {"member": "amorphous SiO₂ with 1.4 free OH per nm²", "note": "In r²SCAN: The Kr hasn't left by the end, when it's 1.2 Å beneath the host's top, with 0.9 eV of kinetic energy. Once relaxed it lies 0.6 Å beneath the host's top, 3.11 Å from the nearest H. Nothing leaves within 600 fs. Once relaxed, atoms of the slab that have moved by over 1 Å: 1 H (it began 0.2 Å above the host's top). The furthest move is 1.68 Å. Bonds between its remaining atoms that are broken: none. New ones: none. Its own record lists a doubt."}, {"member": "amorphous SiO₂ with 4.1 Si–CH₃ per nm²", "note": "In r²SCAN: The Kr is reflected, and keeps 2.06 eV (8.2% of its energy). Nothing else leaves within 678 fs. No bond is left broken or new. Its own record lists a doubt.", "r²SCAN": 8.2}]}, {"quantity": "the projectile's greatest depth beneath the top layer of Si atoms, in Å", "methods_and_checks": ["Each value is from one trajectory of a neutral atom into a slab at rest, by Born–Oppenheimer dynamics in VASP in the functional that is named. It hasn't been checked against measurements. That layer's height is the one above which the slab at rest has about one such atom per 30 Å²."], "members": [{"member": "a rearranged form of amorphous SiO₂ with F", "note": "Its highest Si, which is bonded to 3 O and 1 F, lies 1.1 Å above that layer, and its highest atom of any kind 2.3 Å. Its own record lists a doubt.", "r²SCAN": 0.89}, {"member": "amorphous SiO₂ with 1.4 free OH per nm²", "note": "Its highest Si, which is bonded to 4 O, lies 0.7 Å above that layer, and its highest atom of any kind 1.8 Å. Its own record lists a doubt.", "r²SCAN": 2.03}, {"member": "amorphous SiO₂ with 4.1 Si–CH₃ per nm²", "note": "Its highest Si, which is bonded to 1 C and 3 O, lies 0.6 Å above that layer, and its highest atom of any kind 2.8 Å. Its own record lists a doubt.", "r²SCAN": 2.86}]}, {"quantity": "the greatest kinetic energy of any of the slab's atoms, in eV", "methods_and_checks": ["Each value is from one trajectory of a neutral atom into a slab at rest, by Born–Oppenheimer dynamics in VASP in the functional that is named. It hasn't been checked against measurements."], "members": [{"member": "a rearranged form of amorphous SiO₂ with F", "note": "Its own record lists a doubt.", "r²SCAN": 10.08}, {"member": "amorphous SiO₂ with 1.4 free OH per nm²", "note": "Its own record lists a doubt.", "r²SCAN": 6.68}, {"member": "amorphous SiO₂ with 4.1 Si–CH₃ per nm²", "note": "Its own record lists a doubt.", "r²SCAN": 2.5}]}, {"quantity": "the potential energy at the step with the greatest force on the projectile, in eV", "methods_and_checks": ["Single points in VASP on structures from one r²SCAN trajectory for each member, counted from the slab at rest and the projectile far away. All the methods share those structures, and what an impact leaves is partly chance, so their agreement doesn't make a jump between members a trend. No such energy has been checked against a measurement."], "members": [{"member": "a rearranged form of amorphous SiO₂ with F", "note": "Its own record lists a doubt.", "r²SCAN": 5.81, "r²SCAN+rVV10": 5.67, "PBEsol": 5.41, "RPBE": 6.17}, {"member": "amorphous SiO₂ with 1.4 free OH per nm²", "note": "Its own record lists a doubt.", "r²SCAN": 6.01, "r²SCAN+rVV10": 5.88, "PBEsol": 5.63, "RPBE": 6.48}, {"member": "amorphous SiO₂ with 4.1 Si–CH₃ per nm²", "note": "Its own record lists a doubt.", "r²SCAN": 6.56, "r²SCAN+rVV10": 6.42, "PBEsol": 6.08, "RPBE": 7.22}], "agreement": {"margin": 0.2, "all methods": {"on_each_member's_sign": {"agree": 3, "disagree": 0}, "on_each_pair's_order": {"agree": 2, "disagree": 0, "too_close_to_tell": 1}}, "r²SCAN+rVV10 against r²SCAN": {"on_each_member's_sign": {"agree": 3, "disagree": 0}, "on_each_pair's_order": {"agree": 2, "disagree": 0, "too_close_to_tell": 1}, "mean_difference": -0.137, "mean_absolute_difference_as_percent_of_the_mean_size": 2.2, "mean_absolute_difference_in_changes_between_members_as_percent_of_their_mean_size": 1.3}, "PBEsol against r²SCAN": {"on_each_member's_sign": {"agree": 3, "disagree": 0}, "on_each_pair's_order": {"agree": 2, "disagree": 0, "too_close_to_tell": 1}, "mean_difference": -0.42, "mean_absolute_difference_as_percent_of_the_mean_size": 6.9, "mean_absolute_difference_in_changes_between_members_as_percent_of_their_mean_size": 13.3}, "RPBE against r²SCAN": {"on_each_member's_sign": {"agree": 3, "disagree": 0}, "on_each_pair's_order": {"agree": 2, "disagree": 0, "too_close_to_tell": 1}, "mean_difference": 0.497, "mean_absolute_difference_as_percent_of_the_mean_size": 8.1, "mean_absolute_difference_in_changes_between_members_as_percent_of_their_mean_size": 40.0}}}, {"quantity": "the lasting energy of the relaxed slab and of all that left it, in eV", "methods_and_checks": ["Single points in VASP on structures from one r²SCAN trajectory for each member, counted from the slab at rest and the projectile far away. All the methods share those structures, and what an impact leaves is partly chance, so their agreement doesn't make a jump between members a trend. No such energy has been checked against a measurement. The periodic cells are small, which can change what leaves and the damage. Such cells were tested against much larger ones with Ar, on a learned potential. Where either cell lost an atom off its top, both lost as many in about 70%. The counts of broken bonds differed by 28% of their mean. Bonds are judged by distance."], "members": [{"member": "a rearranged form of amorphous SiO₂ with F", "note": "Its own record lists a doubt.", "r²SCAN": 3.9, "r²SCAN+rVV10": 3.92, "PBEsol": 3.56, "RPBE": 3.7}, {"member": "amorphous SiO₂ with 1.4 free OH per nm²", "note": "Its own record lists a doubt.", "r²SCAN": -0.1, "r²SCAN+rVV10": -0.23, "PBEsol": -0.02, "RPBE": 0.08}, {"member": "amorphous SiO₂ with 4.1 Si–CH₃ per nm²", "note": "No bond is left broken or new. Its own record lists a doubt."}], "agreement": {"margin": 0.3, "all methods": {"on_each_member's_sign": {"agree": 1, "disagree": 0, "too_close_to_tell": 1}, "on_each_pair's_order": {"agree": 1, "disagree": 0}}, "r²SCAN+rVV10 against r²SCAN": {"on_each_member's_sign": {"agree": 1, "disagree": 0, "too_close_to_tell": 1}, "on_each_pair's_order": {"agree": 1, "disagree": 0}, "mean_difference": -0.055, "mean_absolute_difference_as_percent_of_the_mean_size": 3.8, "mean_absolute_difference_in_changes_between_members_as_percent_of_their_mean_size": 3.8}, "PBEsol against r²SCAN": {"on_each_member's_sign": {"agree": 1, "disagree": 0, "too_close_to_tell": 1}, "on_each_pair's_order": {"agree": 1, "disagree": 0}, "mean_difference": -0.13, "mean_absolute_difference_as_percent_of_the_mean_size": 10.5, "mean_absolute_difference_in_changes_between_members_as_percent_of_their_mean_size": 10.5}, "RPBE against r²SCAN": {"on_each_member's_sign": {"agree": 1, "disagree": 0, "too_close_to_tell": 1}, "on_each_pair's_order": {"agree": 1, "disagree": 0}, "mean_difference": -0.01, "mean_absolute_difference_as_percent_of_the_mean_size": 9.5, "mean_absolute_difference_in_changes_between_members_as_percent_of_their_mean_size": 9.5}}}]}